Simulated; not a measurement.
{"material": "P4/nmm LaOF(001) on Pnnm FeAs₂(101)", "family": "junctions of semiconductors and insulators", "design": {"substrate": "FeAs2", "film": "LaOF", "fit": 1}, "method": "One abrupt interface between two stoichiometric slabs in vacuum, at 0 K, with the film strained to the substrate. Indices are on the axes of each space group's standard setting. Each crystal was relaxed beforehand in r²SCAN+rVV10 in VASP. The learned potential PET-MAD ranked its faces and endings, and with D3 chose the arrangement, and but for magnetic metals and some other magnets set the film's thinning and inner displacements and each slab's far face, which DFT holds as they are. r²SCAN+rVV10 in our DFT code (PAW, 480 eV, dipole correction) relaxed up to 6 Å on each side of the interface, and the same atoms of each slab alone, for up to three pairs of endings. The values are those of the pair with the highest work of separation less the cost of its two cuts, which is the potential's less what the bare slabs gain in DFT. Band edges are those of the unstrained bulk crystals in HSE06, plus any spin–orbit shift from r²SCAN in VASP, lined up by the atoms' potentials in each slab's middle, and followed to the interface along any field there.", "check_against_measurements": {"summary": "The valence offsets were compared with published measurements on 103 pairs, whatever face was measured, and the conduction offsets on 40, many of them derived from measured gaps. They were 0.91 and 0.93 eV off (root mean square). Half of the valence offsets were within 0.38 eV, but 19 missed by over 1 eV, and the worst by 3.9 eV. Sorted afterwards, those with a face that is said to be made neutral by a partly filled plane, or with a warning of a field, did no better than predicting no change, and those with a gap of over 6 eV were about 1.2 eV off. The work and the dipole are unchecked. About a fifth of the library was added after this comparison: most of its magnets, ordered alloys and semimetals, every crystal of over 24 atoms, and those with Pr, Nd or a noble gas.", "properties": {"valence offset": {"bar": "missed, with a mean error in a change of 0.92 eV, against a bar of 0.35 and 1.76 for predicting no change", "least_change_taken_as_resolved": "0.95 eV"}, "conduction offset": {"bar": "missed, with a mean error in a change of 0.70 eV, against a bar of 0.35 and 1.42 for predicting no change", "least_change_taken_as_resolved": "0.95 eV"}}}, "warnings": ["FeAs₂ is taken to have no magnetic order, and so has no spin here, whether or not r²SCAN would give it a moment.", "Nothing tests how far the two crystals would react in time, or whether this interface could be grown. Other faces, endings or oxygen contents can give very different values."], "caution": "Some of these results are doubtful; see the notes after them.", "substrate": {"formula": "FeAs2", "space_group": "Pnnm", "lattice_lengths_A": [5.241, 5.952, 2.864], "face": "(101)", "cells_in_the_ending": 1, "outer_planes_before_relaxing": "As₂, Fe₂ at 0.4 Å, As₂ at 0.9 Å, As₂ at 2.5 Å", "on_the_relaxed_bare_face": "each element's outermost atom lies at a depth of 0.0 Å for As and 0.5 Å for Fe", "hse06_gap_eV": 1.32, "r2scan_rvv10_gap_without_spin_orbit_coupling_eV": 0.52, "spin_orbit_coupling_included": true, "bare_ionisation_energy_eV": 5.38, "bare_electron_affinity_eV": 4.06}, "film": {"formula": "LaOF", "space_group": "P4/nmm", "lattice_lengths_A": [4.059, 4.059, 5.797], "face": "(001)", "cells_in_the_ending": 1, "outer_planes_before_relaxing": "F, La at 1.6 Å, O₂ at 2.9 Å (the cut goes through a plane of F₂, and leaves it partly filled, with F)", "on_the_relaxed_bare_face": "each element's outermost atom lies at a depth of 0.0 Å for F, 1.3 Å for La and 2.4 Å for O", "note": "The lattice lengths are the unstrained crystal's, and the bare levels the strained film's.", "hse06_gap_eV": 6.39, "r2scan_rvv10_gap_without_spin_orbit_coupling_eV": 5.02, "spin_orbit_coupling_included": true, "bare_ionisation_energy_eV": 7.62, "bare_electron_affinity_eV": 1.22}, "fit": "2 cells of LaOF(001) on 1 of FeAs₂(101), with [1-10] along [010], in 35.5 Å² and 102 atoms; the film is strained by +4.0% and +3.7% in the plane and −2.6% along its normal", "values": {"valence_offset_eV": -2.26, "conduction_offset_eV": 2.81, "work_of_separation_J_per_m2": 0.93, "shortest_distance_across_A": 2.05, "interface_dipole_eV": -0.03, "alignment": "straddling (type I), with the lower conduction edge in FeAs₂ and the higher valence edge in FeAs₂"}, "standard_errors": {}, "definitions": {"valence_offset_eV": "The film's valence edge less the substrate's.", "conduction_offset_eV": "The film's conduction edge less the substrate's.", "work_of_separation_J_per_m2": "The energy to part the interface into two relaxed slabs, with the film still strained.", "shortest_distance_across_A": "The shortest distance between an atom of the substrate and one of the film.", "interface_dipole_eV": "How far joining raises the film's levels against the substrate's, from where a common vacuum level puts them."}, "search": ["the learned potential PET-MAD, with D3's dispersion, relaxed 32 placings, and has a work of separation of 0.99 J/m² for this one", "FeAs₂ ends, before relaxing and in one cell of its face, in As₂, Fe₂ at 0.4 Å, As₂ at 0.9 Å, As₂ at 2.5 Å", "LaOF ends, before relaxing and in one cell of its face, in F, La at 1.6 Å, O₂ at 2.9 Å (the cut goes through a plane of F₂, and leaves it partly filled, with F)"], "other_endings": [], "bonding": "shortest distance across 2.05 Å (F–Fe, the film's atom first); contacts within 1.17 times their covalent radii and 0.7 Å of both atoms' shortest: F–Fe 5.6 per nm² at 2.05–2.06 Å, La–As 11.3 per nm² at 3.29–3.59 Å", "structure": {"cell_A": [[5.952, 0.0, 0.0], [0.0, 5.972, 0.0], [0.0, 0.0, 57.6]], "symbols": "As As Fe Fe As As As As Fe Fe As As As As Fe Fe As As As As Fe Fe As As As As Fe Fe As As As As Fe Fe As As As As Fe Fe As As As As Fe Fe As As As As Fe Fe As As F La O O La F F La O O La F F La O O La F F La O O La F F La O O La F F La O O La F F La O O La F F La O O La F", "substrate_atoms": 54, "positions_from_the_learned_potential_A": [[2.11, 4.21, 6.66], [0.87, 1.22, 6.67], [0.06, 5.09, 7.09], [2.92, 2.1, 7.09], [3.81, 5.94, 7.24], [5.12, 2.96, 7.24], [2.16, 2.83, 9.1], [0.82, 5.81, 9.1], [5.94, 3.64, 9.54], [2.99, 0.65, 9.54], [3.81, 4.5, 9.94], [5.12, 1.51, 9.94], [2.16, 1.44, 11.58], [0.82, 4.43, 11.58], [0.0, 2.27, 12.03], [2.98, 5.25, 12.03], [3.79, 3.09, 12.48], [5.13, 0.1, 12.48], [2.16, 0.07, 14.09], [0.82, 3.06, 14.09], [0.0, 0.89, 14.54], [2.98, 3.88, 14.54], [3.79, 1.71, 14.99], [5.13, 4.7, 14.99], [2.16, 4.67, 16.6], [0.82, 1.68, 16.6], [0.0, 5.49, 17.05], [2.98, 2.51, 17.05], [3.79, 0.34, 17.5], [5.13, 3.33, 17.5], [2.16, 3.3, 19.12], [0.82, 0.31, 19.12], [0.0, 4.12, 19.57], [2.98, 1.13, 19.57], [3.79, 4.94, 20.01], [5.13, 1.95, 20.01], [2.16, 1.92, 21.63], [0.82, 4.91, 21.63], [0.0, 2.75, 22.08], [2.98, 5.73, 22.08], [3.79, 3.57, 22.53], [5.13, 0.58, 22.53], [2.16, 0.55, 24.14], [0.82, 3.53, 24.14], [0.0, 1.38, 24.56], [2.97, 4.36, 24.57], [3.8, 2.19, 25.07], [5.13, 5.18, 25.04], [2.16, 5.16, 26.64], [0.81, 2.2, 26.63], [5.94, 0.07, 26.98], [2.99, 3.03, 27.04], [3.77, 0.81, 27.52], [5.15, 3.86, 27.5], [0.73, 3.72, 50.94], [2.2, 2.2, 49.6], [0.71, 3.7, 48.24], [0.71, 0.71, 48.52], [5.16, 2.2, 47.17], [0.7, 3.69, 45.52], [0.7, 0.71, 45.52], [2.19, 2.2, 43.91], [0.7, 3.7, 42.7], [0.7, 0.71, 42.7], [5.17, 2.2, 41.5], [0.7, 3.69, 39.88], [0.7, 0.71, 39.88], [2.19, 2.2, 38.26], [0.7, 3.7, 37.06], [0.7, 0.71, 37.06], [5.17, 2.2, 35.85], [0.7, 3.69, 34.24], [0.7, 0.71, 34.24], [2.19, 2.2, 32.58], [0.7, 3.7, 31.35], [0.7, 0.73, 31.49], [5.15, 2.15, 30.22], [0.47, 0.39, 28.9], [3.7, 0.74, 50.94], [5.17, 5.19, 49.6], [3.68, 0.71, 48.24], [3.69, 3.7, 48.52], [2.19, 5.19, 47.17], [3.68, 0.71, 45.52], [3.68, 3.7, 45.52], [5.17, 5.19, 43.91], [3.68, 0.71, 42.7], [3.68, 3.69, 42.7], [2.19, 5.19, 41.5], [3.68, 0.71, 39.88], [3.68, 3.7, 39.88], [5.17, 5.19, 38.26], [3.68, 0.71, 37.06], [3.68, 3.69, 37.06], [2.19, 5.19, 35.85], [3.68, 0.71, 34.24], [3.68, 3.7, 34.24], [5.17, 5.17, 32.61], [3.68, 0.69, 31.34], [3.72, 3.69, 31.43], [2.18, 5.16, 30.2], [2.51, 3.07, 29.0]], "relaxed_positions_A": [[2.11, 4.21, 6.66], [0.87, 1.22, 6.67], [0.06, 5.09, 7.09], [2.92, 2.1, 7.09], [3.81, 5.94, 7.24], [5.12, 2.96, 7.24], [2.16, 2.83, 9.1], [0.82, 5.81, 9.1], [5.94, 3.64, 9.54], [2.99, 0.65, 9.54], [3.81, 4.5, 9.94], [5.12, 1.51, 9.94], [2.16, 1.44, 11.58], [0.82, 4.43, 11.58], [0.0, 2.27, 12.03], [2.98, 5.25, 12.03], [3.79, 3.09, 12.48], [5.13, 0.1, 12.48], [2.16, 0.07, 14.09], [0.82, 3.06, 14.09], [0.0, 0.89, 14.54], [2.98, 3.88, 14.54], [3.79, 1.71, 14.99], [5.13, 4.7, 14.99], [2.16, 4.67, 16.6], [0.82, 1.68, 16.6], [0.0, 5.49, 17.05], [2.98, 2.51, 17.05], [3.79, 0.34, 17.5], [5.13, 3.33, 17.5], [2.16, 3.3, 19.12], [0.82, 0.31, 19.12], [0.0, 4.12, 19.57], [2.98, 1.13, 19.57], [3.79, 4.94, 20.01], [5.13, 1.95, 20.01], [2.16, 1.92, 21.63], [0.82, 4.91, 21.63], [0.0, 2.75, 22.08], [2.98, 5.73, 22.08], [3.79, 3.57, 22.53], [5.13, 0.58, 22.53], [2.14, 0.54, 24.15], [0.82, 3.53, 24.13], [-0.02, 1.37, 24.59], [2.96, 4.36, 24.58], [3.76, 2.17, 25.1], [5.12, 5.17, 25.01], [2.19, 5.18, 26.68], [0.78, 2.15, 26.64], [5.94, 0.02, 27.03], [2.96, 3.04, 27.11], [3.78, 0.82, 27.66], [5.04, 3.88, 27.39], [1.19, 3.69, 50.96], [2.66, 2.18, 49.62], [1.16, 3.67, 48.27], [1.17, 0.68, 48.54], [5.62, 2.17, 47.19], [1.16, 3.67, 45.55], [1.16, 0.68, 45.55], [2.65, 2.17, 43.93], [1.16, 3.67, 42.73], [1.16, 0.68, 42.72], [5.63, 2.17, 41.52], [1.16, 3.67, 39.9], [1.16, 0.68, 39.9], [2.65, 2.17, 38.29], [1.16, 3.67, 37.08], [1.16, 0.68, 37.08], [5.63, 2.17, 35.87], [1.16, 3.67, 34.26], [1.16, 0.68, 34.26], [2.68, 2.17, 32.63], [1.13, 3.67, 31.48], [1.2, 0.7, 31.51], [5.72, 2.1, 30.25], [0.55, 0.1, 28.99], [4.16, 0.71, 50.96], [5.63, 5.16, 49.62], [4.14, 0.68, 48.27], [4.14, 3.67, 48.54], [2.65, 5.16, 47.19], [4.14, 0.68, 45.55], [4.14, 3.67, 45.55], [5.63, 5.16, 43.93], [4.14, 0.68, 42.73], [4.14, 3.67, 42.72], [2.65, 5.16, 41.52], [4.14, 0.68, 39.9], [4.14, 3.67, 39.9], [5.63, 5.16, 38.29], [4.14, 0.68, 37.08], [4.14, 3.67, 37.08], [2.65, 5.16, 35.87], [4.14, 0.68, 34.26], [4.14, 3.67, 34.26], [5.61, 5.14, 32.64], [4.18, 0.67, 31.39], [4.14, 3.65, 31.36], [2.59, 5.13, 30.25], [2.07, 3.07, 28.97]], "largest_force_eV_per_A": 0.069}, "notes_on_the_results": {"warnings": ["Alone, the slab of FeAs₂ has states deep in its gap, as a face that isn't fully reconstructed does. Its bare levels, the dipole and the work may therefore be far from a real surface's, and so may the line-up where the crystals hardly bond.", "In the slab of LaOF, the elements' potentials have shifted from the bulk's by amounts that differ by 0.47 eV, and their mean places its edges.", "LaOF's bare levels, and so the dipole, are those of its partly filled plane, and may be far from a real surface's. So may the line-up, where the crystals hardly bond.", "The joined cell has next to no gap in r²SCAN, so the offsets depend on how the states there are filled.", "The joined cell has rearranged, moving an atom of F in LaOF by 2.2 Å, and another search could end elsewhere."]}, "run_times": ["structure search with the learned potential PET-MAD and D3 (102 atoms): 169 s on 16 vCPUs (AMD EPYC).", "r²SCAN+rVV10 potentials and edges of a bulk crystal in our DFT code, 2 runs (6 atoms): 4 to 11 s each on 16 vCPUs (AMD EPYC).", "HSE06 band edges of a bulk crystal in our DFT code, 2 runs (6 atoms): 8 s each on 16 vCPUs (AMD EPYC).", "r²SCAN+rVV10 relaxation of a slab in our DFT code, 3 runs (48 to 102 atoms): 87 to 1,715 s each on 16 vCPUs (Intel Xeon).", "r²SCAN+rVV10 single point of a slab in our DFT code, 3 runs (48 to 102 atoms): 28 to 167 s each on 16 vCPUs (Intel Xeon)."]}